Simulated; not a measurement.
{"material": "Cm AlGa₃N₄(010) [wurtzite (11-20)] on P-31m CaSb₂O₆(10-12)", "family": "junctions of semiconductors and insulators", "design": {"substrate": "CaSb2O6", "film": "AlGa3N4", "fit": 1}, "method": "One abrupt interface between two stoichiometric slabs in vacuum, at 0 K, with the film strained to the substrate. Indices are on the axes of each space group's standard setting. Each crystal was relaxed beforehand in r²SCAN+rVV10 in VASP. The learned potential PET-MAD ranked its faces and endings, and with D3 chose the arrangement, and but for magnetic metals and some other magnets set the film's thinning and inner displacements and each slab's far face, which DFT holds as they are. r²SCAN+rVV10 in our DFT code (PAW, 480 eV, dipole correction) relaxed up to 6 Å on each side of the interface, and the same atoms of each slab alone, for up to three pairs of endings. The values are those of the pair with the highest work of separation less the cost of its two cuts, which is the potential's less what the bare slabs gain in DFT. Band edges are those of the unstrained bulk crystals in HSE06, plus any spin–orbit shift from r²SCAN in VASP, lined up by the atoms' potentials in each slab's middle, and followed to the interface along any field there.", "check_against_measurements": {"summary": "The valence offsets were compared with published measurements on 103 pairs, whatever face was measured, and the conduction offsets on 40, many of them derived from measured gaps. They were 0.91 and 0.93 eV off (root mean square). Half of the valence offsets were within 0.38 eV, but 19 missed by over 1 eV, and the worst by 3.9 eV. Sorted afterwards, those with a face that is said to be made neutral by a partly filled plane, or with a warning of a field, did no better than predicting no change, and those with a gap of over 6 eV were about 1.2 eV off. The work and the dipole are unchecked. About a fifth of the library was added after this comparison: most of its magnets, ordered alloys and semimetals, every crystal of over 24 atoms, and those with Pr, Nd or a noble gas.", "properties": {"valence offset": {"bar": "missed, with a mean error in a change of 0.92 eV, against a bar of 0.35 and 1.76 for predicting no change", "least_change_taken_as_resolved": "0.95 eV"}, "conduction offset": {"bar": "missed, with a mean error in a change of 0.70 eV, against a bar of 0.35 and 1.42 for predicting no change", "least_change_taken_as_resolved": "0.95 eV"}}}, "known_limit": "Our DFT code often warns that a k-mesh, which is shifted off Γ, lacks the crystal's symmetry. For 107 bulk crystals with that warning, the HSE06 gaps were within 0.1 eV of VASP's. Its effect on the slabs is untested.", "warnings": ["AlGa₃N₄ is a small ordered cell, which stands for a crystal whose mixed atoms are usually disordered. Its gap and band edges may differ from a random one's by a few tenths of an eV.", "Nothing tests how far the two crystals would react in time, or whether this interface could be grown. Other faces, endings or oxygen contents can give very different values."], "caution": "Some of these results are doubtful; see the notes after them.", "substrate": {"formula": "CaSb2O6", "space_group": "P-31m", "lattice_lengths_A": [5.253, 5.253, 4.989], "face": "(10-12)", "cells_in_the_ending": 1, "outer_planes_before_relaxing": "SbO, O₂ at 0.7 Å, CaO at 1.0 Å, O at 1.4 Å (the cut goes through a plane of SbO₂, and leaves it partly filled, with SbO)", "on_the_relaxed_bare_face": "each element's outermost atom lies at a depth of 0.0 Å for O, 0.8 Å for Sb and 1.2 Å for Ca", "hse06_gap_eV": 4.8, "r2scan_rvv10_gap_without_spin_orbit_coupling_eV": 3.64, "spin_orbit_coupling_included": true, "bare_ionisation_energy_eV": 8.83, "bare_electron_affinity_eV": 4.03}, "film": {"formula": "AlGa3N4", "space_group": "Cm", "lattice_lengths_A": [11.642, 3.161, 5.475], "face": "(010)", "cells_in_the_ending": 1, "outer_planes_before_relaxing": "AlGa₃N₄, AlGa₃N₄ at 1.6 Å", "on_the_relaxed_bare_face": "each element's outermost atom lies at a depth of 0.0 Å for N, 0.2 Å for Ga and 0.3 Å for Al", "note": "The lattice lengths are the unstrained crystal's, and the bare levels the strained film's.", "hse06_gap_eV": 3.73, "r2scan_rvv10_gap_without_spin_orbit_coupling_eV": 2.87, "spin_orbit_coupling_included": true, "bare_ionisation_energy_eV": 6.64, "bare_electron_affinity_eV": 2.91}, "fit": "1 cell of AlGa₃N₄(010) on 1 of CaSb₂O₆(10-12), with [001] along [1-210], in 54.5 Å² and 177 atoms; the film is strained by +1.0% and −4.1% in the plane and +1.4% along its normal", "values": {"valence_offset_eV": 2.97, "conduction_offset_eV": 1.9, "work_of_separation_J_per_m2": 1.81, "shortest_distance_across_A": 1.84, "interface_dipole_eV": 0.78, "alignment": "staggered (type II), with the lower conduction edge in CaSb₂O₆ and the higher valence edge in AlGa₃N₄"}, "standard_errors": {}, "definitions": {"valence_offset_eV": "The film's valence edge less the substrate's.", "conduction_offset_eV": "The film's conduction edge less the substrate's.", "work_of_separation_J_per_m2": "The energy to part the interface into two relaxed slabs, with the film still strained.", "shortest_distance_across_A": "The shortest distance between an atom of the substrate and one of the film.", "interface_dipole_eV": "How far joining raises the film's levels against the substrate's, from where a common vacuum level puts them."}, "search": ["the learned potential PET-MAD, with D3's dispersion, relaxed 32 placings, and has a work of separation of 1.87 J/m² for this one", "CaSb₂O₆ ends, before relaxing and in one cell of its face, in SbO, O₂ at 0.7 Å, CaO at 1.0 Å, O at 1.4 Å (the cut goes through a plane of SbO₂, and leaves it partly filled, with SbO)", "AlGa₃N₄ ends, before relaxing and in one cell of its face, in AlGa₃N₄, AlGa₃N₄ at 1.6 Å", "AlGa₃N₄'s indices are on its ordered cell's axes, and its (010) is the (11-20) face of its parent wurtzite"], "other_endings": [], "bonding": "shortest distance across 1.84 Å (Al–O, the film's atom first); contacts within 1.17 times their covalent radii and 0.7 Å of both atoms' shortest: Al–O 1.8 per nm² at 1.84 Å, Ga–O 3.7 per nm² at 1.96–2.04 Å, N–Sb 1.8 per nm² at 1.98 Å, N–Ca 1.8 per nm² at 2.64 Å", "structure": {"cell_A": [[5.253, 0.0, 0.0], [0.0, 10.377, 0.0], [0.0, 0.0, 51.84]], "symbols": "O Sb O O Ca O O Sb O O Sb O O Ca O O Sb O O Sb O O Ca O O Sb O O Sb O O Ca O O Sb O O Sb O O Ca O O Sb O O Sb O O Ca O O Sb O O Sb O O Ca O O Sb O O Sb O O Ca O O Sb O O Sb O O Ca O O Sb O Ga Ga Ga Al N N N N Ga Ga Ga Al N N N N Ga Ga Ga Al N N N N Ga Ga Ga Al N N N N Ga Ga Ga Al N N N N Ga Ga Ga Al N N N N Ga Ga Ga Al N N N N Ga Ga Ga Al N N N N Ga Ga Ga Al N N N N Ga Ga Ga Al N N N N Ga Ga Ga Al N N N N Ga Ga Ga Al N N N N", "substrate_atoms": 81, "positions_from_the_learned_potential_A": [[0.46, 4.65, 6.61], [0.31, 2.86, 7.38], [4.8, 1.28, 6.78], [3.6, 6.51, 7.39], [5.19, 9.67, 7.8], [1.99, 2.41, 7.99], [0.93, 7.49, 7.94], [5.2, 5.73, 8.22], [4.58, 3.85, 8.76], [3.24, 9.0, 8.8], [2.6, 7.09, 8.98], [1.62, 5.38, 9.28], [0.94, 0.02, 9.7], [2.64, 3.29, 9.9], [4.27, 6.44, 9.89], [3.6, 1.06, 10.26], [2.62, 9.73, 10.56], [1.91, 7.88, 10.7], [0.7, 2.53, 11.1], [5.24, 0.68, 11.33], [4.28, 9.32, 11.58], [3.61, 4.02, 11.9], [5.24, 7.16, 11.97], [1.66, 0.02, 12.19], [0.97, 5.05, 12.47], [5.25, 3.34, 12.77], [4.56, 1.48, 13.0], [3.32, 6.52, 13.27], [2.63, 4.67, 13.5], [1.66, 2.95, 13.8], [0.97, 7.99, 14.08], [2.63, 0.81, 14.23], [4.29, 4.01, 14.38], [3.59, 9.04, 14.66], [2.63, 7.33, 14.96], [1.93, 5.47, 15.19], [0.69, 0.13, 15.46], [0.0, 8.66, 15.69], [4.29, 6.94, 15.99], [3.59, 1.6, 16.26], [5.25, 4.8, 16.42], [1.66, 7.99, 16.57], [0.97, 2.66, 16.84], [5.25, 0.94, 17.15], [4.56, 9.46, 17.37], [3.32, 4.12, 17.65], [2.63, 2.27, 17.88], [1.66, 0.55, 18.18], [0.97, 5.59, 18.45], [2.63, 8.79, 18.6], [4.29, 1.61, 18.76], [3.59, 6.64, 19.03], [2.63, 4.93, 19.33], [1.93, 3.07, 19.56], [0.69, 8.11, 19.84], [0.0, 6.26, 20.06], [4.29, 4.54, 20.37], [3.61, 9.57, 20.66], [0.02, 2.39, 20.73], [1.67, 5.62, 20.95], [0.98, 0.25, 21.25], [0.02, 8.91, 21.54], [4.56, 7.06, 21.77], [3.34, 1.73, 21.98], [2.65, 10.24, 22.26], [1.68, 8.52, 22.59], [1.01, 3.31, 22.73], [2.59, 6.38, 22.92], [4.3, 9.58, 23.16], [3.62, 4.33, 23.45], [2.66, 2.57, 23.63], [1.98, 0.69, 23.93], [0.61, 5.87, 24.25], [0.05, 3.89, 24.39], [4.31, 2.18, 24.65], [3.33, 6.57, 26.02], [0.06, 0.22, 25.18], [1.67, 3.12, 25.2], [0.34, 8.47, 25.82], [5.23, 6.56, 25.96], [5.06, 4.49, 26.26], [3.75, 8.49, 44.98], [5.18, 5.88, 44.96], [3.72, 3.31, 44.98], [5.16, 0.73, 44.95], [3.52, 6.67, 45.12], [0.14, 4.08, 45.23], [3.56, 1.5, 45.18], [0.11, 9.34, 45.18], [0.96, 3.42, 43.61], [2.69, 0.84, 43.6], [0.94, 8.63, 43.61], [2.69, 6.04, 43.58], [0.88, 1.46, 43.55], [2.73, 9.27, 43.57], [0.95, 6.67, 43.56], [2.73, 4.14, 43.58], [3.57, 8.6, 41.95], [0.08, 6.02, 41.94], [3.56, 3.43, 41.95], [0.07, 0.84, 41.94], [3.5, 6.64, 41.96], [0.11, 4.07, 41.98], [3.57, 1.48, 41.97], [0.1, 9.31, 41.97], [0.93, 3.41, 40.37], [2.71, 0.84, 40.37], [0.93, 8.63, 40.37], [2.7, 6.03, 40.36], [0.88, 1.45, 40.36], [2.73, 9.27, 40.37], [0.95, 6.67, 40.37], [2.72, 4.13, 40.37], [3.56, 8.6, 38.76], [0.08, 6.03, 38.76], [3.55, 3.44, 38.76], [0.08, 0.84, 38.76], [3.5, 6.64, 38.76], [0.1, 4.08, 38.76], [3.58, 1.49, 38.76], [0.09, 9.31, 38.76], [0.93, 3.41, 37.16], [2.71, 0.84, 37.16], [0.93, 8.63, 37.16], [2.7, 6.03, 37.16], [0.88, 1.45, 37.16], [2.73, 9.27, 37.16], [0.95, 6.67, 37.16], [2.72, 4.13, 37.16], [3.56, 8.6, 35.56], [0.08, 6.03, 35.56], [3.55, 3.44, 35.56], [0.08, 0.84, 35.56], [3.5, 6.64, 35.56], [0.1, 4.08, 35.56], [3.58, 1.49, 35.56], [0.09, 9.31, 35.56], [0.93, 3.41, 33.95], [2.71, 0.84, 33.95], [0.93, 8.63, 33.95], [2.7, 6.03, 33.95], [0.88, 1.45, 33.95], [2.73, 9.27, 33.95], [0.95, 6.67, 33.95], [2.72, 4.13, 33.95], [3.57, 8.6, 32.35], [0.08, 6.02, 32.36], [3.55, 3.44, 32.36], [0.07, 0.84, 32.35], [3.51, 6.64, 32.36], [0.09, 4.08, 32.37], [3.57, 1.49, 32.37], [0.1, 9.32, 32.35], [0.92, 3.41, 30.75], [2.69, 0.82, 30.79], [0.94, 8.63, 30.74], [2.7, 6.03, 30.75], [0.86, 1.44, 30.75], [2.75, 9.26, 30.74], [0.95, 6.68, 30.76], [2.7, 4.14, 30.8], [3.61, 8.63, 29.08], [0.06, 5.96, 29.22], [3.49, 3.45, 29.17], [0.03, 0.86, 29.13], [3.52, 6.67, 29.14], [0.04, 4.05, 29.18], [3.55, 1.51, 29.2], [0.13, 9.33, 29.12], [0.91, 3.37, 27.53], [2.5, 0.8, 27.8], [1.11, 8.66, 27.59], [2.7, 5.92, 27.59], [0.78, 1.45, 27.5], [2.82, 9.39, 27.5], [0.99, 6.69, 27.67], [2.58, 4.14, 27.72]], "relaxed_positions_A": [[0.46, 4.65, 6.61], [0.31, 2.86, 7.38], [4.8, 1.28, 6.78], [3.6, 6.51, 7.39], [5.19, 9.67, 7.8], [1.99, 2.41, 7.99], [0.93, 7.49, 7.94], [5.2, 5.73, 8.22], [4.58, 3.85, 8.76], [3.24, 9.0, 8.8], [2.6, 7.09, 8.98], [1.62, 5.38, 9.28], [0.94, 0.02, 9.7], [2.64, 3.29, 9.9], [4.27, 6.44, 9.89], [3.6, 1.06, 10.26], [2.62, 9.73, 10.56], [1.91, 7.88, 10.7], [0.7, 2.53, 11.1], [5.24, 0.68, 11.33], [4.28, 9.32, 11.58], [3.61, 4.02, 11.9], [5.24, 7.16, 11.97], [1.66, 0.02, 12.19], [0.97, 5.05, 12.47], [5.25, 3.34, 12.77], [4.56, 1.48, 13.0], [3.32, 6.52, 13.27], [2.63, 4.67, 13.5], [1.66, 2.95, 13.8], [0.97, 7.99, 14.08], [2.63, 0.81, 14.23], [4.29, 4.01, 14.38], [3.59, 9.04, 14.66], [2.63, 7.33, 14.96], [1.93, 5.47, 15.19], [0.69, 0.13, 15.46], [0.0, 8.66, 15.69], [4.29, 6.94, 15.99], [3.59, 1.6, 16.26], [5.25, 4.8, 16.42], [1.66, 7.99, 16.57], [0.97, 2.66, 16.84], [5.25, 0.94, 17.15], [4.56, 9.46, 17.37], [3.32, 4.12, 17.65], [2.63, 2.27, 17.88], [1.66, 0.55, 18.18], [0.97, 5.59, 18.45], [2.63, 8.79, 18.6], [4.29, 1.61, 18.76], [3.59, 6.64, 19.03], [2.63, 4.93, 19.33], [1.93, 3.07, 19.56], [0.69, 8.11, 19.84], [0.0, 6.26, 20.06], [4.29, 4.54, 20.37], [3.61, 9.56, 20.63], [0.02, 2.39, 20.76], [1.67, 5.62, 20.94], [0.98, 0.24, 21.22], [0.01, 8.91, 21.53], [4.55, 7.06, 21.75], [3.33, 1.72, 21.94], [2.65, 10.23, 22.24], [1.68, 8.51, 22.56], [1.01, 3.31, 22.7], [2.6, 6.39, 22.99], [4.3, 9.58, 23.14], [3.62, 4.31, 23.4], [2.66, 2.56, 23.59], [1.98, 0.69, 23.89], [0.59, 5.86, 24.2], [0.05, 3.88, 24.37], [4.32, 2.17, 24.59], [3.31, 6.55, 25.96], [0.1, 0.24, 25.22], [1.66, 3.09, 25.15], [0.32, 8.46, 25.78], [5.21, 6.55, 25.93], [5.07, 4.48, 26.22], [3.73, 8.48, 44.97], [5.16, 5.87, 44.95], [3.7, 3.3, 44.96], [5.15, 0.72, 44.93], [3.5, 6.67, 45.1], [0.12, 4.07, 45.21], [3.54, 1.49, 45.16], [0.09, 9.33, 45.17], [0.94, 3.41, 43.6], [2.67, 0.83, 43.59], [0.92, 8.62, 43.59], [2.67, 6.03, 43.56], [0.86, 1.45, 43.53], [2.71, 9.26, 43.55], [0.93, 6.67, 43.55], [2.71, 4.13, 43.56], [3.55, 8.59, 41.93], [0.06, 6.01, 41.93], [3.54, 3.42, 41.93], [0.05, 0.83, 41.93], [3.48, 6.63, 41.94], [0.09, 4.06, 41.96], [3.55, 1.47, 41.95], [0.08, 9.3, 41.96], [0.91, 3.4, 40.35], [2.69, 0.83, 40.35], [0.91, 8.62, 40.35], [2.68, 6.02, 40.35], [0.86, 1.44, 40.35], [2.71, 9.26, 40.35], [0.93, 6.67, 40.35], [2.7, 4.12, 40.35], [3.54, 8.59, 38.75], [0.06, 6.02, 38.75], [3.53, 3.43, 38.75], [0.06, 0.83, 38.74], [3.48, 6.63, 38.75], [0.08, 4.07, 38.75], [3.56, 1.48, 38.75], [0.07, 9.3, 38.75], [0.91, 3.4, 37.14], [2.69, 0.83, 37.14], [0.91, 8.62, 37.14], [2.68, 6.02, 37.14], [0.86, 1.44, 37.14], [2.71, 9.26, 37.14], [0.93, 6.67, 37.14], [2.7, 4.12, 37.14], [3.54, 8.59, 35.54], [0.06, 6.02, 35.54], [3.53, 3.43, 35.54], [0.06, 0.83, 35.54], [3.48, 6.63, 35.54], [0.08, 4.07, 35.54], [3.56, 1.48, 35.54], [0.07, 9.3, 35.54], [0.91, 3.4, 33.94], [2.69, 0.83, 33.94], [0.91, 8.62, 33.94], [2.68, 6.02, 33.94], [0.86, 1.44, 33.94], [2.71, 9.26, 33.94], [0.93, 6.67, 33.94], [2.7, 4.12, 33.94], [3.55, 8.59, 32.33], [0.06, 6.01, 32.34], [3.52, 3.43, 32.34], [0.05, 0.83, 32.33], [3.49, 6.64, 32.33], [0.07, 4.07, 32.34], [3.55, 1.48, 32.34], [0.08, 9.31, 32.33], [0.9, 3.4, 30.74], [2.67, 0.81, 30.77], [0.92, 8.63, 30.72], [2.68, 6.03, 30.73], [0.84, 1.43, 30.73], [2.74, 9.25, 30.71], [0.93, 6.68, 30.74], [2.67, 4.13, 30.78], [3.58, 8.62, 29.06], [0.03, 5.95, 29.2], [3.47, 3.45, 29.13], [0.01, 0.85, 29.1], [3.49, 6.65, 29.1], [0.03, 4.04, 29.16], [3.53, 1.5, 29.17], [0.11, 9.32, 29.09], [0.91, 3.37, 27.54], [2.49, 0.8, 27.77], [1.09, 8.64, 27.57], [2.68, 5.89, 27.55], [0.76, 1.44, 27.47], [2.8, 9.38, 27.47], [0.97, 6.68, 27.63], [2.59, 4.11, 27.65]], "largest_force_eV_per_A": 0.053}, "notes_on_the_results": {"warnings": ["CaSb₂O₆'s bare levels, and so the dipole, are those of its partly filled plane, and may be far from a real surface's. So may the line-up, where the crystals hardly bond."]}, "run_times": ["structure search with the learned potential PET-MAD and D3 (177 atoms): 384 s on 16 vCPUs (Intel Xeon).", "r²SCAN+rVV10 potentials and edges of a bulk crystal in our DFT code, 2 runs (8 to 9 atoms): 4 to 8 s each on 16 vCPUs (AMD EPYC, Intel Xeon).", "HSE06 band edges of a bulk crystal in our DFT code, 2 runs (8 to 9 atoms): 10 to 14 s each on 16 vCPUs (AMD EPYC, Intel Xeon).", "r²SCAN+rVV10 relaxation of a slab in our DFT code, 3 runs (81 to 177 atoms): 93 to 807 s each on 16 vCPUs (AMD EPYC).", "r²SCAN+rVV10 single point of a slab in our DFT code, 3 runs (81 to 177 atoms): 54 to 146 s each on 16 vCPUs (AMD EPYC, Intel Xeon)."]}